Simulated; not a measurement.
{"reaction": "Si(CH3)2(N(CH3)2)(OCH3) + CH3OH → Si(CH3)(N(CH3)2)(OCH3)2 + CH4", "what": "Protolysis in the gas: the CH3O of CH3OH takes the place of CH3 on Si, and that leaves with its H.", "about": "One reaction of two uncharged molecules in the gas. The first is a precursor for atomic layer or chemical vapour deposition, a fragment of one or the product of its earlier exchanges, and the other a co-reactant, etchant, by-product or radical that it may meet. Such reactions run where doses overlap, and are only analogues of those on a surface. The reaction was listed by rule, so the same pair may react faster in another way, and its molecules may never have been made. Each is taken as a monomer, though some, such as BH3 and many of Al's, dimerise. Formulas show which atoms are joined, and no multiple bonds.", "method": {"program": "PySCF 2.15.1, in Gaussian basis sets with density fitting. Elements beyond Kr have scalar-relativistic core potentials, and lighter ones no relativity.", "search": "The learned potential OrbMol-v2 searched each molecule's shapes, conformers and spins. It sought the path from random guesses with the bonds half made, and by drawing the free molecules together, and followed each saddle down on both sides. Isomers of one complex are taken to interconvert freely.", "structures": "The lowest few forms of each molecule and the lowest path's saddles were relaxed in ωB97X-D3(BJ), in def2-TZVP with def2-SVP on C and H. So were that path's intermediates, and the reactants' complex and the deepest one where the potential binds them by over 34 kJ/mol, in one whole spin. That functional also gave the harmonic vibrations (by finite differences), the dipoles, the Mayer bond orders and the Hirshfeld charges, whose free atoms are spherical, spin-restricted Hartree–Fock ones.", "energies": "Single points on those structures in def2-TZVPD, with no counterpoise correction. ωB97M-V is the main method, and each molecule has the spin that is lowest in it. Open shells are unrestricted, and so is a singlet saddle, pair's complex or molecule with a partly filled d shell, where ωB97X-D3(BJ) finds that lower. Those states were tested for stability only in that functional, from which the others start. The d⁰ molecules of Cr, Ru and Os were tested too, unless a doubt says otherwise, but are taken as open shells only where all four functionals prefer that by 8 kJ/mol or more, since exact exchange favours it. Other singlet molecules are restricted and untested. r²SCAN has no exact exchange, and usually puts barriers too low. Spin–orbit coupling is left out, but for the levels of free O, OH and halogen atoms, which are from separate first-order PBE0 runs in our DFT code.", "CCSD(T)": "On restricted Hartree–Fock orbitals with a frozen core, in def2-TZVPP, plus MP2's change on going to def2-QZVPP. It isn't extrapolated to a complete basis. Transition metals' outer s and p shells, and the d shells of Ga to Br and In to I, are correlated in these valence bases with no counterpoise correction, which overbinds their saddles and complexes (by up to 26 kJ/mol, or 39%, in a few tests in MP2).", "thermal_terms": "Ideal gases at 1 bar, of rigid rotors with unscaled harmonic vibrations, each in one conformer. The entropy of modes under about 100 cm⁻¹ is damped by Grimme's formula. All the methods share these terms.", "rates": "Transition-state theory from the free reactants over each saddle, with Eckart's tunnelling. That is in series with their meeting, as hard spheres 5 Å across, and with the products' parting, by detailed balance with such a meeting (or for a single product, with its falling apart at kT/h). They're forward rates, in the limit of high pressure, with any complex in a steady state. An error of 10 kJ/mol changes one eightfold at 300 °C. The shared entropies' error can be tenfold too, and isn't in the spread."}, "known_errors": ["Against measurements on small molecules, ωB97M-V missed three of our five marks. Its reaction enthalpies are off by 7 kJ/mol on average (8%) in 27 cases with no transition metal, which passed, and by 20 (24%) in 14 with one, which missed. Its 16 rates of abstraction are off threefold on average, which passed. Its 12 other rates are off twentyfold, and their changes between like cases by 106%, which missed. The worst are its only two of transition metals: Ti(NMe2)4 with NH3 is ten million times too slow, for no known reason, and Fe(CO)4 with H2, which changes spin, 20,000 times too fast. Its 20 activation energies are off by 7 kJ/mol (42%), which missed. In that order CCSD(T), which lacks that Ti case, is off by 6%, 16%, elevenfold, eightfold and 21%. Four more cases have no calculated rate. Nearly all the rates are of silanes and germanes, and none is of Mo, W, Ru, Rh or Ir, nor of an exchange between centres, a silylation, an addition to an oxo or a transfer of O.", "In 47 random cases with a rate, most of them small, a separate search from other random starts gave one over ten times higher in 1 (2%), by 300,000 times, and over ten times lower in 2.", "DFT refines only the potential's lowest saddle for a stage, unless that fails. "], "molecules": {"Si(CH3)2(N(CH3)2)(OCH3)": {"spin": "singlet", "reacting_bonds": ["Si–C 1.87 Å, order 1.13"], "charges_e": ["Si +0.45"], "dipole_D": 1.32, "symmetry_number": 1}, "CH3OH": {"spin": "singlet", "reacting_bonds": ["H–O 0.96 Å, order 0.98"], "dipole_D": 1.78, "symmetry_number": 1}, "Si(CH3)(N(CH3)2)(OCH3)2": {"spin": "singlet", "reacting_bonds": ["Si–O 1.65 Å, order 1.16"], "charges_e": ["Si +0.49"], "dipole_D": 0.2, "symmetry_number": 1}, "CH4": {"spin": "singlet", "reacting_bonds": ["H–C 1.10 Å, order 1.00"], "dipole_D": 0.0, "symmetry_number": 12}}, "reaction_enthalpy_at_298_K_kJ_mol": {"ωB97M-V": -119.7, "PW6B95-D3(BJ)": -120.8, "PBE0-D3(BJ)": -112.1, "r²SCAN-D4": -122.5, "CCSD(T)": -121.2, "range": "10.4 kJ/mol, 9% of their mean size", "signs": "agree"}, "of_which_zero_point_kJ_mol": -1.2, "reaction_entropy_at_298_K_J_mol_K": -27.0, "ωB97M-V_reaction_free_energy_at_1_bar_kJ_mol": {"100 °C": -109.0, "200 °C": -105.4, "300 °C": -101.5, "400 °C": -97.5}, "paths": [{"whole_spin": "singlet", "tries": 208, "path": "The lowest found. A lower one may exist.", "stages": [{"saddle_between": "the reactants' complex and the products' complex, by descents on the potential, whose saddle is like this one", "imaginary_mode_cm-1": "921i", "enthalpy_over_the_free_reactants_at_298_K_kJ_mol": {"ωB97M-V": 161.4, "PW6B95-D3(BJ)": 162.9, "PBE0-D3(BJ)": 160.5, "r²SCAN-D4": 151.8, "range": "11.1 kJ/mol, 7% of their mean size", "signs": "agree"}, "of_which_zero_point_kJ_mol": -0.4, "entropy_at_298_K_J_mol_K": -196.1, "parting": ["Si–C 2.24 Å, order 0.69", "H–O 1.09 Å, order 0.60"], "forming": ["Si–O 1.88 Å, order 0.61", "H–C 1.53 Å, order 0.33"], "charge_on_the_first_reactants_atoms_e": -0.13, "structure_Å": "C 0.00 0.00 0.00; H 0.49 -0.12 0.98; H -0.84 -0.72 -0.05; H -0.43 1.02 -0.05; O 0.89 -0.18 -1.07; Si 2.30 -1.11 -0.93; C 3.76 -2.82 -0.90; H 3.81 -3.30 -1.89; H 3.96 -3.61 -0.14; H 4.61 -2.13 -0.83; C 2.82 -0.84 -2.71; H 2.48 0.15 -3.05; H 2.34 -1.59 -3.36; H 3.90 -0.94 -2.85; N 3.05 -0.33 0.42; C 2.97 1.11 0.55; H 2.41 1.55 -0.29; H 2.47 1.41 1.49; H 3.98 1.56 0.55; C 3.84 -0.94 1.47; H 3.49 -0.57 2.46; H 4.91 -0.69 1.39; H 3.74 -2.03 1.47; C 0.30 -3.11 -1.37; H -0.33 -2.28 -1.70; H 0.80 -3.55 -2.25; H -0.31 -3.88 -0.87; O 1.27 -2.61 -0.44; H 2.28 -3.01 -0.55"}], "lowest_complexes_found": [{"what": "the reactants' complex", "enthalpy_over_the_free_reactants_at_298_K_kJ_mol": {"ωB97M-V": -25.3, "PW6B95-D3(BJ)": -23.5, "PBE0-D3(BJ)": -25.6, "r²SCAN-D4": -25.6, "range": "2.1 kJ/mol, 8% of their mean size", "signs": "agree"}, "entropy_at_298_K_J_mol_K": -155.0, "parting": ["Si–C 1.86 Å, order 1.20", "H–O 0.97 Å, order 0.95"], "forming": ["Si–O 3.70 Å, order 0.03", "H–C 3.00 Å, order 0.00"], "charge_on_the_first_reactants_atoms_e": 0.06}]}], "rates": {"°C": [100, 200, 300, 400], "log10_rate_constant_cm3_per_molecule_and_s": {"ωB97M-V": [-39.0, -34.1, -30.9, -28.6], "PW6B95-D3(BJ)": [-39.2, -34.3, -31.0, -28.7], "PBE0-D3(BJ)": [-38.9, -34.0, -30.8, -28.5], "r²SCAN-D4": [-37.6, -33.0, -30.0, -27.8], "range": [1.6, 1.3, 1.0, 0.9]}, "ωB97M-V_log10_chance_per_collision": [-29.6, -24.8, -21.6, -19.3], "ωB97M-V_limited_at_300_°C_by": "a saddle", "ωB97M-V_tunnelling_factor_at_the_highest_saddle": [1.8, 1.4, 1.3, 1.2]}, "run_times": ["search over shapes, conformers and spins, with the learned potential OrbMol-v2, 4 runs (5 to 24 atoms): 9 to 85 s each on 4 vCPUs (AMD EPYC, Intel Xeon).", "ωB97X-D3(BJ) relaxations and vibrations, and single points in four functionals, in PySCF, 2 runs (23 to 24 atoms): 1,191 to 1,459 s each on 8 vCPUs (AMD EPYC).", "ωB97X-D3(BJ) relaxations and vibrations, and single points in four functionals, in PySCF, 2 runs (5 to 6 atoms): 15 to 31 s each on 4 vCPUs (AMD EPYC).", "search for a reaction's path, with the learned potential OrbMol-v2, 2 runs (29 atoms): 1,637 to 1,667 s each on 16 vCPUs (AMD EPYC).", "ωB97X-D3(BJ) saddle search and vibrations, and single points in four functionals, in PySCF (29 atoms): 2,294 s on 16 vCPUs (AMD EPYC).", "ωB97X-D3(BJ) relaxation of a complex, its vibrations, and single points in four functionals, in PySCF (29 atoms): 2,014 s on 16 vCPUs (AMD EPYC).", "CCSD(T) in a triple-zeta basis, and MP2 in that and a quadruple-zeta one, in PySCF, 2 runs (23 to 24 atoms): 2,787 to 4,509 s each on 32 vCPUs (AMD EPYC).", "CCSD(T) in a triple-zeta basis, and MP2 in that and a quadruple-zeta one, in PySCF, 2 runs (5 to 6 atoms): 7 to 21 s each on 4 vCPUs (AMD EPYC)."]}